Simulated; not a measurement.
{"series": "Reactions with HCOOH in the gas: protolysis, by its H–HCOO, at a precursor's CH3", "what_changes": "the precursor, which may be a fragment of one or the product of its earlier exchanges, and may never have been made", "about": "These values are gathered from the members' own records, and the series may have further members that aren't given here. A pair of members is compared in the methods that have both. The methods disagree on it if two put it in opposite orders, each by more than any stated margin, and it's otherwise too close to tell if one is within that margin. Signs are counted likewise. A percentage is null where the mean size is within the margin. Agreement between methods doesn't show that they're right.", "quantities": [{"quantity": "the reaction's enthalpy at 298 K, in kJ/mol", "methods_and_checks": ["Single points in def2-TZVPD in PySCF, on ωB97X-D3(BJ) structures (or in a few cases ωB97X-V's) that the learned potential OrbMol-v2 proposed, with harmonic thermal terms. Each is one reaction of free molecules in the gas, which was listed by rule, and the pair may react faster in another way. Against measurements on small molecules, ωB97M-V missed three of our five marks. Its reaction enthalpies are off by 7 kJ/mol on average (8%) in 27 cases with no transition metal, which passed, and by 20 (24%) in 14 with one, which missed. Its 16 rates of abstraction are off threefold on average, which passed. Its 12 other rates are off twentyfold, and their changes between like cases by 106%, which missed. The worst are its only two of transition metals: Ti(NMe2)4 with NH3 is ten million times too slow, for no known reason, and Fe(CO)4 with H2, which changes spin, 20,000 times too fast. Its 20 activation energies are off by 7 kJ/mol (42%), which missed. In that order CCSD(T), which lacks that Ti case, is off by 6%, 16%, elevenfold, eightfold and 21%. Four more cases have no calculated rate. Nearly all the rates are of silanes and germanes, and none is of Mo, W, Ru, Rh or Ir, nor of an exchange between centres, a silylation, an addition to an oxo or a transfer of O."], "members": [{"member": "Al(CH3)2Cl + HCOOH → Al(HCOO)(CH3)Cl + CH4", "ωB97M-V": -202.4, "PW6B95-D3(BJ)": -205.5, "PBE0-D3(BJ)": -196.1, "r²SCAN-D4": -208.1}, {"member": "Al(CH3)3 + HCOOH → Al(HCOO)(CH3)2 + CH4", "note": "Its own record has doubts.", "ωB97M-V": -213.6, "PW6B95-D3(BJ)": -217.3, "PBE0-D3(BJ)": -207.6, "r²SCAN-D4": -219.2}, {"member": "Al(CH3CH(CH3)O)(CH3)2 + HCOOH → Al(CH3CH(CH3)O)(HCOO)(CH3) + CH4", "note": "Its own record has doubts.", "ωB97M-V": -203.4, "PW6B95-D3(BJ)": -206.9, "PBE0-D3(BJ)": -197.3, "r²SCAN-D4": -208.7}, {"member": "AlH(CH3)2 + HCOOH → AlH(HCOO)(CH3) + CH4", "ωB97M-V": -210.7, "PW6B95-D3(BJ)": -214.8, "PBE0-D3(BJ)": -205.0, "r²SCAN-D4": -216.5}, {"member": "B(CH3)3 + HCOOH → B(CH3)2(OCHO) + CH4", "ωB97M-V": -110.1, "PW6B95-D3(BJ)": -113.7, "PBE0-D3(BJ)": -104.0, "r²SCAN-D4": -110.3}, {"member": "Ga(CH3)3 + HCOOH → Ga(HCOO)(CH3)2 + CH4", "note": "Its own record has doubts.", "ωB97M-V": -156.3, "PW6B95-D3(BJ)": -159.9, "PBE0-D3(BJ)": -150.9, "r²SCAN-D4": -164.0}, {"member": "In(CH3)3 + HCOOH → In(HCOO)(CH3)2 + CH4", "note": "Its own record has doubts.", "ωB97M-V": -161.7, "PW6B95-D3(BJ)": -165.3, "PBE0-D3(BJ)": -156.6, "r²SCAN-D4": -172.2}, {"member": "Nb(CH3)3Cl2 + HCOOH → Nb(HCOO)(CH3)2Cl2 + CH4", "ωB97M-V": -137.5, "PW6B95-D3(BJ)": -140.8, "PBE0-D3(BJ)": -129.5, "r²SCAN-D4": -145.2}, {"member": "Pt(CH3)2(CO)2 + HCOOH → Pt(HCOO)(CH3)(CO)2 + CH4", "ωB97M-V": -62.0, "PW6B95-D3(BJ)": -66.5, "PBE0-D3(BJ)": -60.4, "r²SCAN-D4": -74.3}, {"member": "Pt(CH3)2(cod) + HCOOH → Pt(HCOO)(CH3)(cod) + CH4 (cod is 1,5-cyclooctadiene, C8H12)", "note": "Its own record has doubts.", "ωB97M-V": -67.1, "PW6B95-D3(BJ)": -70.9, "PBE0-D3(BJ)": -62.8, "r²SCAN-D4": -74.9}, {"member": "Pt(CH3)3Cp + HCOOH → Pt(HCOO)(CH3)2Cp + CH4 (Cp is cyclopentadienyl, C5H5)", "ωB97M-V": -27.5, "PW6B95-D3(BJ)": -33.1, "PBE0-D3(BJ)": -23.8, "r²SCAN-D4": -37.7}, {"member": "Pt(MeCp)(CH3)3 + HCOOH → Pt(HCOO)(MeCp)(CH3)2 + CH4 (MeCp is methylcyclopentadienyl, C6H7)", "ωB97M-V": -29.7, "PW6B95-D3(BJ)": -34.5, "PBE0-D3(BJ)": -25.9, "r²SCAN-D4": -40.2}, {"member": "Ru(CH3)Cp(CO)2 + HCOOH → Ru(HCOO)Cp(CO)2 + CH4 (Cp is cyclopentadienyl, C5H5)", "note": "Its own record has doubts.", "ωB97M-V": -61.3, "PW6B95-D3(BJ)": -61.9, "PBE0-D3(BJ)": -48.9, "r²SCAN-D4": -60.5}, {"member": "Si(CH3)3(N(CH3)2) + HCOOH → Si(CH3)2(N(CH3)2)(OCHO) + CH4", "ωB97M-V": -121.4, "PW6B95-D3(BJ)": -124.0, "PBE0-D3(BJ)": -112.8, "r²SCAN-D4": -122.0}, {"member": "Si(CH3)4 + HCOOH → Si(CH3)3(OCHO) + CH4", "ωB97M-V": -109.7, "PW6B95-D3(BJ)": -111.4, "PBE0-D3(BJ)": -101.8, "r²SCAN-D4": -110.9}, {"member": "SiCl(CH3)3 + HCOOH → SiCl(CH3)2(OCHO) + CH4", "ωB97M-V": -98.3, "PW6B95-D3(BJ)": -99.6, "PBE0-D3(BJ)": -90.1, "r²SCAN-D4": -99.5}, {"member": "SiH(CH3)3 + HCOOH → SiH(CH3)2(OCHO) + CH4", "ωB97M-V": -103.1, "PW6B95-D3(BJ)": -104.6, "PBE0-D3(BJ)": -95.2, "r²SCAN-D4": -103.8}, {"member": "Sn(CH3)4 + HCOOH → Sn(HCOO)(CH3)3 + CH4", "ωB97M-V": -95.3, "PW6B95-D3(BJ)": -98.4, "PBE0-D3(BJ)": -89.8, "r²SCAN-D4": -102.2}, {"member": "Ta(CH3)3Cl2 + HCOOH → Ta(HCOO)(CH3)2Cl2 + CH4", "ωB97M-V": -147.0, "PW6B95-D3(BJ)": -146.0, "PBE0-D3(BJ)": -135.7, "r²SCAN-D4": -149.8}, {"member": "Ti(CH3)2Cp2 + HCOOH → Ti(HCOO)(CH3)Cp2 + CH4 (Cp is cyclopentadienyl, C5H5)", "ωB97M-V": -161.0, "PW6B95-D3(BJ)": -167.8, "PBE0-D3(BJ)": -162.0, "r²SCAN-D4": -174.7}, {"member": "Ti(CH3)Cl3 + HCOOH → Ti(HCOO)Cl3 + CH4", "ωB97M-V": -130.0, "PW6B95-D3(BJ)": -138.1, "PBE0-D3(BJ)": -131.3, "r²SCAN-D4": -148.9}, {"member": "W(CH3)6 + HCOOH → W(HCOO)(CH3)5 + CH4", "ωB97M-V": -154.6, "PW6B95-D3(BJ)": -155.2, "PBE0-D3(BJ)": -138.8, "r²SCAN-D4": -160.2}, {"member": "Zn(CH3)2 + HCOOH → Zn(HCOO)(CH3) + CH4", "ωB97M-V": -121.3, "PW6B95-D3(BJ)": -126.4, "PBE0-D3(BJ)": -117.3, "r²SCAN-D4": -126.3}], "agreement": {"margin": 4.0, "all methods": {"on_each_member's_sign": {"agree": 23, "disagree": 0}, "on_each_pair's_order": {"agree": 239, "disagree": 0, "too_close_to_tell": 14}}, "PW6B95-D3(BJ) against ωB97M-V": {"on_each_member's_sign": {"agree": 23, "disagree": 0}, "on_each_pair's_order": {"agree": 243, "disagree": 0, "too_close_to_tell": 10}, "mean_difference": -3.37, "mean_absolute_difference_as_percent_of_the_mean_size": 2.8, "mean_absolute_difference_in_changes_between_members_as_percent_of_their_mean_size": 3.6}, "PBE0-D3(BJ) against ωB97M-V": {"on_each_member's_sign": {"agree": 23, "disagree": 0}, "on_each_pair's_order": {"agree": 241, "disagree": 0, "too_close_to_tell": 12}, "mean_difference": 6.15, "mean_absolute_difference_as_percent_of_the_mean_size": 5.1, "mean_absolute_difference_in_changes_between_members_as_percent_of_their_mean_size": 6.7}, "r²SCAN-D4 against ωB97M-V": {"on_each_member's_sign": {"agree": 23, "disagree": 0}, "on_each_pair's_order": {"agree": 240, "disagree": 0, "too_close_to_tell": 13}, "mean_difference": -6.31, "mean_absolute_difference_as_percent_of_the_mean_size": 5.1, "mean_absolute_difference_in_changes_between_members_as_percent_of_their_mean_size": 8.8}}}, {"quantity": "the enthalpy of the fastest path's highest saddle over the free reactants at 298 K, in kJ/mol", "methods_and_checks": ["Single points in def2-TZVPD in PySCF, on ωB97X-D3(BJ) structures (or in a few cases ωB97X-V's) that the learned potential OrbMol-v2 proposed, with harmonic thermal terms. Each is one reaction of free molecules in the gas, which was listed by rule, and the pair may react faster in another way. Against measurements on small molecules, ωB97M-V missed three of our five marks. Its reaction enthalpies are off by 7 kJ/mol on average (8%) in 27 cases with no transition metal, which passed, and by 20 (24%) in 14 with one, which missed. Its 16 rates of abstraction are off threefold on average, which passed. Its 12 other rates are off twentyfold, and their changes between like cases by 106%, which missed. The worst are its only two of transition metals: Ti(NMe2)4 with NH3 is ten million times too slow, for no known reason, and Fe(CO)4 with H2, which changes spin, 20,000 times too fast. Its 20 activation energies are off by 7 kJ/mol (42%), which missed. In that order CCSD(T), which lacks that Ti case, is off by 6%, 16%, elevenfold, eightfold and 21%. Four more cases have no calculated rate. Nearly all the rates are of silanes and germanes, and none is of Mo, W, Ru, Rh or Ir, nor of an exchange between centres, a silylation, an addition to an oxo or a transfer of O."], "members": [{"member": "Al(CH3)3 + HCOOH → Al(HCOO)(CH3)2 + CH4", "note": "Its own record has doubts.", "ωB97M-V": -75.8, "PW6B95-D3(BJ)": -74.8, "PBE0-D3(BJ)": -84.6, "r²SCAN-D4": -95.2}, {"member": "Al(CH3CH(CH3)O)(CH3)2 + HCOOH → Al(CH3CH(CH3)O)(HCOO)(CH3) + CH4", "note": "Its own record has doubts.", "ωB97M-V": -65.8, "PW6B95-D3(BJ)": -65.0, "PBE0-D3(BJ)": -74.4, "r²SCAN-D4": -84.8}, {"member": "B(CH3)3 + HCOOH → B(CH3)2(OCHO) + CH4", "ωB97M-V": 34.5, "PW6B95-D3(BJ)": 34.9, "PBE0-D3(BJ)": 22.6, "r²SCAN-D4": 16.8}, {"member": "Ga(CH3)3 + HCOOH → Ga(HCOO)(CH3)2 + CH4", "note": "Its own record has doubts.", "ωB97M-V": -27.4, "PW6B95-D3(BJ)": -23.7, "PBE0-D3(BJ)": -35.9, "r²SCAN-D4": -49.0}, {"member": "In(CH3)3 + HCOOH → In(HCOO)(CH3)2 + CH4", "note": "Its own record has doubts.", "ωB97M-V": -28.0, "PW6B95-D3(BJ)": -23.4, "PBE0-D3(BJ)": -34.8, "r²SCAN-D4": -48.6}, {"member": "Nb(CH3)3Cl2 + HCOOH → Nb(HCOO)(CH3)2Cl2 + CH4", "ωB97M-V": 9.9, "PW6B95-D3(BJ)": 11.4, "PBE0-D3(BJ)": 7.4, "r²SCAN-D4": -3.2}, {"member": "Pt(CH3)2(CO)2 + HCOOH → Pt(HCOO)(CH3)(CO)2 + CH4", "ωB97M-V": 107.5, "PW6B95-D3(BJ)": 108.9, "PBE0-D3(BJ)": 101.6, "r²SCAN-D4": 90.6}, {"member": "Pt(CH3)2(cod) + HCOOH → Pt(HCOO)(CH3)(cod) + CH4 (cod is 1,5-cyclooctadiene, C8H12)", "note": "Its own record has doubts.", "ωB97M-V": 72.5, "PW6B95-D3(BJ)": 74.2, "PBE0-D3(BJ)": 67.9, "r²SCAN-D4": 57.1}, {"member": "Pt(CH3)3Cp + HCOOH → Pt(HCOO)(CH3)2Cp + CH4 (Cp is cyclopentadienyl, C5H5)", "ωB97M-V": 125.2, "PW6B95-D3(BJ)": 127.9, "PBE0-D3(BJ)": 111.6, "r²SCAN-D4": 90.1}, {"member": "Pt(MeCp)(CH3)3 + HCOOH → Pt(HCOO)(MeCp)(CH3)2 + CH4 (MeCp is methylcyclopentadienyl, C6H7)", "ωB97M-V": 139.9, "PW6B95-D3(BJ)": 138.0, "PBE0-D3(BJ)": 136.9, "r²SCAN-D4": 125.8}, {"member": "Ru(CH3)Cp(CO)2 + HCOOH → Ru(HCOO)Cp(CO)2 + CH4 (Cp is cyclopentadienyl, C5H5)", "note": "Its own record has doubts.", "ωB97M-V": 102.9, "PW6B95-D3(BJ)": 107.5, "PBE0-D3(BJ)": 104.8, "r²SCAN-D4": 101.4}, {"member": "Si(CH3)3(N(CH3)2) + HCOOH → Si(CH3)2(N(CH3)2)(OCHO) + CH4", "ωB97M-V": 147.8, "PW6B95-D3(BJ)": 144.7, "PBE0-D3(BJ)": 142.4, "r²SCAN-D4": 131.6}, {"member": "Si(CH3)4 + HCOOH → Si(CH3)3(OCHO) + CH4", "ωB97M-V": 165.4, "PW6B95-D3(BJ)": 164.4, "PBE0-D3(BJ)": 160.1, "r²SCAN-D4": 149.8}, {"member": "SiCl(CH3)3 + HCOOH → SiCl(CH3)2(OCHO) + CH4", "ωB97M-V": 147.8, "PW6B95-D3(BJ)": 146.0, "PBE0-D3(BJ)": 140.7, "r²SCAN-D4": 132.2}, {"member": "SiH(CH3)3 + HCOOH → SiH(CH3)2(OCHO) + CH4", "ωB97M-V": 156.1, "PW6B95-D3(BJ)": 155.0, "PBE0-D3(BJ)": 148.4, "r²SCAN-D4": 139.0}, {"member": "Sn(CH3)4 + HCOOH → Sn(HCOO)(CH3)3 + CH4", "ωB97M-V": 98.7, "PW6B95-D3(BJ)": 97.4, "PBE0-D3(BJ)": 91.2, "r²SCAN-D4": 76.3}, {"member": "Ta(CH3)3Cl2 + HCOOH → Ta(HCOO)(CH3)2Cl2 + CH4", "ωB97M-V": 3.6, "PW6B95-D3(BJ)": 7.3, "PBE0-D3(BJ)": 3.5, "r²SCAN-D4": -5.6}, {"member": "Ti(CH3)2Cp2 + HCOOH → Ti(HCOO)(CH3)Cp2 + CH4 (Cp is cyclopentadienyl, C5H5)", "ωB97M-V": 37.2, "PW6B95-D3(BJ)": 27.7, "PBE0-D3(BJ)": 22.5, "r²SCAN-D4": 15.0}, {"member": "Ti(CH3)Cl3 + HCOOH → Ti(HCOO)Cl3 + CH4", "ωB97M-V": 32.4, "PW6B95-D3(BJ)": 25.4, "PBE0-D3(BJ)": 16.8, "r²SCAN-D4": 1.3}, {"member": "W(CH3)6 + HCOOH → W(HCOO)(CH3)5 + CH4", "ωB97M-V": 9.7, "PW6B95-D3(BJ)": 13.0, "PBE0-D3(BJ)": 13.8, "r²SCAN-D4": -2.1}, {"member": "Zn(CH3)2 + HCOOH → Zn(HCOO)(CH3) + CH4", "ωB97M-V": 3.5, "PW6B95-D3(BJ)": 5.8, "PBE0-D3(BJ)": -5.4, "r²SCAN-D4": -14.5}], "agreement": {"margin": 4.0, "all methods": {"on_each_member's_sign": {"agree": 16, "disagree": 2, "too_close_to_tell": 3}, "on_each_pair's_order": {"agree": 196, "disagree": 2, "too_close_to_tell": 12}}, "PW6B95-D3(BJ) against ωB97M-V": {"on_each_member's_sign": {"agree": 19, "disagree": 0, "too_close_to_tell": 2}, "on_each_pair's_order": {"agree": 202, "disagree": 0, "too_close_to_tell": 8}, "mean_difference": 0.238, "mean_absolute_difference_as_percent_of_the_mean_size": 3.7, "mean_absolute_difference_in_changes_between_members_as_percent_of_their_mean_size": 4.4}, "PBE0-D3(BJ) against ωB97M-V": {"on_each_member's_sign": {"agree": 19, "disagree": 0, "too_close_to_tell": 2}, "on_each_pair's_order": {"agree": 200, "disagree": 0, "too_close_to_tell": 10}, "mean_difference": -6.69, "mean_absolute_difference_as_percent_of_the_mean_size": 9.6, "mean_absolute_difference_in_changes_between_members_as_percent_of_their_mean_size": 6.5}, "r²SCAN-D4 against ωB97M-V": {"on_each_member's_sign": {"agree": 16, "disagree": 0, "too_close_to_tell": 5}, "on_each_pair's_order": {"agree": 198, "disagree": 2, "too_close_to_tell": 10}, "mean_difference": -17.8, "mean_absolute_difference_as_percent_of_the_mean_size": 23.5, "mean_absolute_difference_in_changes_between_members_as_percent_of_their_mean_size": 8.4}}}]}